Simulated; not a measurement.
{"property": "segregation of a dopant, solute or vacancy to a planar fault", "host": "ZnTe", "host_structure": "zinc-blende", "fault": "coherent twin boundary on (1 1 1)", "guest": "P on a site of Te, at a charge of −1", "series": ["Guests on sites of Te at the coherent twin boundary on (1 1 1) in zinc-blende ZnTe"], "definition": "A segregation energy is that of the cell with the guest at a site, less that with it at the reference, 8.4 Å from the fault's middle. A negative one means that the fault binds the guest. The twin is a rotated one, which keeps the crystal's polarity. The cell has a uniform background of opposite charge, and no free carriers. The record is for this charge alone, which needn't be the stable one. The fault is polar: in r²SCAN an electron's potential energy steps by −0.009 eV across it, as the height rises towards the cation face. So a negative guest lies 0.009 eV higher anywhere below the fault, until free carriers screen the step. Its energies are shifted to count from the crystal on the other side, with the repeated cell's own field taken out. Every method takes r²SCAN's step, so they agree more than they otherwise would.", "method": "r²SCAN in our DFT code, with plane waves and PAW, in a fixed periodic cell of 240 sites, in which the faults lie 18 Å apart and the guest 15.0 Å from its images. The learned potential PET-MAD, which knows no charge, relaxed 20 starts, with the guest or its neighbours pushed off each site. r²SCAN relaxed every atom, from each ideal site, shaken and without symmetry. The plane waves faded out smoothly about a cutoff of 360 eV, with Gaussian smearing of 0.01 eV, and energies are taken to zero width. The k-mesh was 2×2×1, shifted off Γ. Our DFT code's search for lower electronic states ran on each final structure, and included magnetic ones. HSE06 and PBEsol repeated the main sites as single points on r²SCAN's structures, at 300 and 300 eV. The structures were scaled by 0.992 for PBEsol, which brings the pure host to that functional's own volume. As one of a random few per cent, r²SCAN's single points were repeated in VASP 6.6.1, at 520 eV and from our DFT code's moments. There is no spin–orbit coupling, and no vibration or temperature. Neighbours are listed out to 3.23 Å, or to 1.22 times the nearest one's distance if that is more.", "known_errors": "No segregation energy has been checked against a measurement. Wider or longer cells moved ten guests' energies by 0.003 eV (3%) on average, and at most by 0.019. A search with about three times the starts, and harder shakes, changed one of 32 cases drawn at random by over 0.01 eV: an interstitial H, by 0.08. None of those guests had a lone pair.", "segregation_energy_on_the_site_nearest_the_fault's_middle_eV": {"r2SCAN": 0.032, "HSE06": 0.026, "PBEsol": 0.029, "r2SCAN in VASP": 0.027}, "agreement": "The methods agree on the sign. They span 0.006, or 21% of their mean size.", "lowest_site_near_the_fault": {"height_ang": 4.86, "segregation_energy_eV": {"r2SCAN": 0.001, "HSE06": 0.001, "PBEsol": 0.0, "r2SCAN in VASP": -0.002}}, "sites": [{"height_ang": 1.33, "segregation_energy_eV": {"r2SCAN": 0.032, "HSE06": 0.026, "PBEsol": 0.029, "r2SCAN in VASP": 0.027}, "r2SCAN": {"without_the_guest": {"stacking": "hexagonal", "neighbours_ang": "3 Zn at 2.649, 1 Zn at 2.657", "bader_charge_e": -0.61}, "neighbours_ang": "3 Zn at 2.322, 1 Zn at 2.327", "move_off_the_site_ang": 0.0, "bader_charge_e": -0.88, "gap_on_a_mesh_that_misses_the_band_edges_eV": 2.22}}, {"height_ang": -2.22, "segregation_energy_eV": {"r2SCAN": 0.019, "HSE06": 0.017, "PBEsol": 0.02, "r2SCAN in VASP": 0.014}, "r2SCAN": {"without_the_guest": {"stacking": "cubic", "neighbours_ang": "4 Zn at 2.648", "bader_charge_e": -0.61}, "neighbours_ang": "4 Zn at 2.322", "move_off_the_site_ang": 0.0, "bader_charge_e": -0.88, "gap_on_a_mesh_that_misses_the_band_edges_eV": 2.22}}, {"height_ang": 4.86, "segregation_energy_eV": {"r2SCAN": 0.001, "HSE06": 0.001, "PBEsol": 0.0, "r2SCAN in VASP": -0.002}, "r2SCAN": {"without_the_guest": {"stacking": "cubic", "neighbours_ang": "4 Zn at 2.647", "bader_charge_e": -0.61}, "neighbours_ang": "4 Zn at 2.321", "move_off_the_site_ang": 0.0, "bader_charge_e": -0.88, "gap_on_a_mesh_that_misses_the_band_edges_eV": 2.23}}, {"height_ang": -5.75, "segregation_energy_eV": {"r2SCAN": 0.009}, "r2SCAN": {"without_the_guest": {"stacking": "cubic", "neighbours_ang": "4 Zn at 2.648", "bader_charge_e": -0.61}, "neighbours_ang": "4 Zn at 2.321", "move_off_the_site_ang": 0.0, "bader_charge_e": -0.88, "gap_on_a_mesh_that_misses_the_band_edges_eV": 2.23}}, {"height_ang": 8.39, "role": "the reference", "stands_at_eV": 0.0, "r2SCAN": {"without_the_guest": {"stacking": "cubic", "neighbours_ang": "4 Zn at 2.648", "bader_charge_e": -0.61}, "neighbours_ang": "4 Zn at 2.321", "move_off_the_site_ang": 0.0, "bader_charge_e": -0.88, "gap_on_a_mesh_that_misses_the_band_edges_eV": 2.23}}], "clean_fault_r2SCAN": {"energy_mJ_per_m2": 10.8, "expansion_along_the_normal_ang": 0.017, "volume_for_each_site_ang3": 28.6}, "perfect_crystal_r2SCAN": {"space_group": "F-43m (216)", "unstrained_cell_to_which_the_indices_refer": {"a_ang": 6.114, "b_ang": 6.114, "c_ang": 6.114, "alpha": 90.0, "beta": 90.0, "gamma": 90.0}, "bulk_modulus_at_fixed_shape_and_sites_GPa": 50, "unstrained_gap_eV": 1.8}, "structures_r2SCAN": {"about": "The atoms are those nearest the guest, in Å from it, with z along the fault's normal.", "cell_ang": [[12.97, -7.488, 0.0], [0.0, 14.977, 0.0], [0.0, 0.0, 35.335]], "at_a_height_of_1.33_ang": ["P 0.000 0.000 0.000", "Zn 1.897 1.095 0.771", "Zn -0.001 -2.190 0.772", "Zn -1.897 1.096 0.772", "Zn 0.000 0.000 -2.327", "Te 2.144 1.239 3.468", "Te 0.000 -2.475 3.469", "Te -2.145 1.239 3.468", "Te 2.144 3.690 0.009", "Te 4.267 0.012 0.009", "Te -2.124 -3.701 0.009", "Te 2.123 -3.701 0.009", "Te -4.267 0.013 0.009", "Te -2.144 3.690 0.009", "Te 2.121 1.225 -3.503", "Te 0.000 -2.449 -3.503", "Te -2.121 1.225 -3.503"], "at_the_reference": ["P 0.000 0.000 0.000", "Zn 0.000 0.000 -2.320", "Zn 1.898 1.096 0.766", "Zn -0.001 -2.192 0.766", "Zn -1.898 1.096 0.766", "Te -2.121 -1.225 -3.485", "Te 2.121 -1.224 -3.485", "Te 0.000 2.449 -3.485", "Te 2.144 1.238 3.467", "Te 0.000 -2.476 3.467", "Te -2.145 1.238 3.467", "Te 2.122 -3.702 0.011", "Te 2.145 3.690 0.011", "Te 4.268 0.013 0.011", "Te -2.123 -3.703 0.012", "Te -4.267 0.013 0.012", "Te -2.145 3.689 0.011"]}, "run_times": ["r²SCAN relaxation of the perfect crystal, in our DFT code (2 atoms): 9 s on 8 vCPUs (AMD EPYC).", "r²SCAN relaxation of a fault, with single points of it and of the perfect crystal, in our DFT code, 2 runs (20 to 40 atoms): 104 to 826 s each on 16 vCPUs (Intel Xeon).", "a search of a guest's sites and forms on the learned potential PET-MAD (240 atoms): 84 s on 16 vCPUs (Intel Xeon).", "r²SCAN runs of the wide cell without a guest, in our DFT code, 2 runs (240 atoms): 39 to 395 s each on 16 vCPUs (AMD EPYC).", "r²SCAN relaxation and single point of a guest at one site, in our DFT code, 5 runs (240 atoms): 744 to 1,206 s each on 16 vCPUs (AMD EPYC, Intel Xeon).", "HSE06 single points on r²SCAN's structures, in our DFT code (240 atoms): 6,013 s on 32 vCPUs (AMD EPYC 9755).", "PBEsol search for the perfect crystal's volume, in our DFT code (2 atoms): 5 s on 8 vCPUs (AMD EPYC).", "PBEsol single points on r²SCAN's structures, in our DFT code, 4 runs (240 atoms): 297 to 410 s each on 16 vCPUs (AMD EPYC, AMD EPYC 9755, Intel Xeon 6975P-C)."]}